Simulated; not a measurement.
{"series": "Thermal ALD on RhAl(110) from Rh(C2H4)2Cp", "what_changes": "the co-reactant", "about": "These values are gathered from the members' own records, and the series may have further members that aren't given here. A pair of members is compared in the methods that have both. The methods disagree on it if two put it in opposite orders, each by more than any stated margin, and it's otherwise too close to tell if one is within that margin. Signs are counted likewise. A percentage is null where the mean size is within the margin. Agreement between methods doesn't show that they're right.", "quantities": [{"quantity": "the lowest temperature at which the film grows, limited or not, in K", "methods_and_checks": ["Our own mean-field simulations of thermal ALD on one face of the film, every 25 °C from 50 to 650 °C, with rate constants from plane-wave DFT: rev-vdW-DF2's structures and vibrations, and each functional's single points. Doses are 10 Pa of the precursor for 2 s and 100 Pa of each co-reactant for 10 s. optB88-vdW is close kin to rev-vdW-DF2, and RPBE has no dispersion, which can give a molecule a false barrier to landing. The model has only the film's own surface and buries free carbon only where a quantity says so, so it can miss the decomposition that ends a real window. It assumes that by-products never return, so that an uphill cycle can run, that a dose of Si or B limits itself, and that just one layer of a compound film can react in a cycle, and mixes freely. It also assumes that H and a co-reactant's own species don't crowd the precursor's, though in DFT's layers they do. Many windows rest on that, so a note gives rev-vdW-DF2's value with shared crowding where it differs. Each cycle has its own list of steps, whose choice can change a carbon-bearing precursor's growth hundreds of times, and decide whether there is any. A full layer can jam, since a step's products need their whole size in it, which can give a false lack of growth. Growth can be very sensitive to those sizes: making one residue 7% smaller cut one cycle's a hundredfold, and giving fragments that differ only in H their own sizes, in place of one, moved some onsets by over 200 K, in several functionals alike. Growth counts as the film's where it's near its composition, the precursor doesn't go on depositing with its residues, and no one foreign solid stays favoured, with over one atom a nm² of its foreign elements on the face, through all the doses (in unlimited growth, the precursor's) of the last cycle, or of most of the last ones where they swing. One usually is after some dose, so a real film may be impure. Growth doesn't count as self-limited where a longer dose of the precursor, or of a co-reactant with Al or Zn, was found to raise the deposit steeply, to several layers. All four functionals put every checked deposition from a halide, a carbonyl or RuO4 too far uphill, by about half of its enthalpy's mean size, so a lack of growth, or etching, may be false even where they agree. This model missed our pass mark against published processes (70% of each outcome right, and temperatures within 50 K, better than guessing their median and 75% in order). So did an earlier version, whose cases guided its changes. It ran at its own doses, on flat faces, and is fitted to no case, but wasn't built blind to any. Growth counted, self-limited or not, at any temperature that the paper tried, unless one foreign solid stayed favoured. The figures are rev-vdW-DF2's. Its new cases are too few for a pass. Of 6 processes that grew the metal, it grew it in 3, but all of those are just old cases with one more dose. In 6 that grew an oxide or a nitride, it grew no metal, but nothing else either. For 7 precursors, its temperatures of decomposition were a mean 219 K from the published ones (42% of the absolute temperature; +162 K with its sign), or 120 K (23%; +40 K) if their carbon can become graphite, against 85 K for guessing their median. Many of the published ones are only upper bounds, and one is disputed. On the old cases, which are no test of the changes, it grew the metal in 19 of the 24 that did (RPBE in 4, and rev-vdW-DF2 in 2 if every adsorbate crowds every other), and wrongly in 3 of the 11 that didn't. It was off by 78 K (16%; +58 K) in 18 lowest reported temperatures of growth, against 47 K for guessing, and by 267 K (50%; +255 K) in 8 of decomposition, or 126 K (24%; +37 K) with graphite, against 86 K. Temperatures outside 50 to 650 °C count as those ends, and without graphite 9 of the 15 precursors didn't decompose below 650 °C. Most of the processes that grew the metal burn the ligands of Ru, Rh or Ir, and none confirms the model's growth from a chloride, or of a silicide or an aluminide. The model also missed our pass mark on published processes for Co, Cu, Ni, Pt, W and four nitrides, with no silicide or aluminide among them. They were listed beforehand, but the model was then changed after runs on closely related cycles, and a few weren't calculated. In rev-vdW-DF2 it grew the metal in 13 of 15 that did (7 if every adsorbate crowds every other, and 4 in RPBE), though two of those were only a Cu precursor's own decomposition. The count stayed at 13 until more of nitrogen's steps were added, which made it 14, but that came after these results had been seen, so the gain is no test. It grew the metal in just 2 of 12 more that had been set aside as poorer tests. It grew a conducting nitride in 2 of 10 that did, and only from 450 °C. Of 28 that gave an oxide, another nitride or nothing, it wrongly grew the conductor in 11 (4 with that crowding), and nothing in 14. With O₂ or O₃ as the only co-reactant, all 12 processes of Co, Cu, Ni and W really gave oxides, but it gave the metal in 7. It was off by a mean 122 K (23% of the absolute temperature; +89 K with its sign) in 11 lowest reported temperatures of growth, most of all on the nitrides, against 79 K for guessing their median. In 11 temperatures of decomposition, many only bounds and none on Cu or Ni, it was off by 264 K (51%; +264 K), or 135 K (26%; +84 K) with graphite, against 66 K. Those figures count as 650 °C the 2 that didn't grow below that, and the 7 that didn't decompose (1 with graphite)."], "members": [{"member": "Al(C2H5)3", "note": "None up to 923 K in rev-vdW-DF2, r²SCAN+rVV10, optB88-vdW and RPBE. The precursor's carbon has no sink in the model's main runs, so any that stays shuts the face, and limits the growth by assumption. A lack of deposition by the precursor alone, or a window's upper end, is therefore no sign that it's stable. In the other limit, if its carbon can also become graphite with no barrier, which may be too easy, the precursor alone first goes on depositing at 425 °C in rev-vdW-DF2. Only bare C atoms and chains become graphite, so any other fragments can jam the face, and delay that by over 100 K."}, {"member": "Al(CH3)2Cl and then H2", "note": "None up to 923 K in RPBE. With shared crowding, 448 K. At 275 °C rev-vdW-DF2 favours solid C after Rh(C2H4)2Cp, by 0.47 eV an atom; and C after Al(CH3)2Cl, by 1.18 eV an atom. The model keeps such atoms on top, for another dose to remove, so a real film may be less pure, or that solid. The precursor's carbon has no sink in the model's main runs, so any that stays shuts the face, and limits the growth by assumption. A lack of deposition by the precursor alone, or a window's upper end, is therefore no sign that it's stable. In the other limit, if its carbon can also become graphite with no barrier, which may be too easy, the precursor alone first goes on depositing at 425 °C in rev-vdW-DF2. Only bare C atoms and chains become graphite, so any other fragments can jam the face, and delay that by over 100 K.", "rev-vdW-DF2": 373.0, "r²SCAN+rVV10": 423.0, "optB88-vdW": 373.0}, {"member": "Al(CH3)3", "note": "None up to 923 K in rev-vdW-DF2, r²SCAN+rVV10, optB88-vdW and RPBE. The precursor's carbon has no sink in the model's main runs, so any that stays shuts the face, and limits the growth by assumption. A lack of deposition by the precursor alone, or a window's upper end, is therefore no sign that it's stable. In the other limit, if its carbon can also become graphite with no barrier, which may be too easy, the precursor alone first goes on depositing at 425 °C in rev-vdW-DF2. Only bare C atoms and chains become graphite, so any other fragments can jam the face, and delay that by over 100 K."}, {"member": "Al(CH3)3 and then H2", "note": "None up to 923 K in rev-vdW-DF2, optB88-vdW and RPBE. The cycles already deposit from 473 K in rev-vdW-DF2 (solid C) and 498 K in optB88-vdW (solid C), and only the favouring of that solid keeps this from counting. How much of it would form wasn't calculated. The precursor's carbon has no sink in the model's main runs, so any that stays shuts the face, and limits the growth by assumption. A lack of deposition by the precursor alone, or a window's upper end, is therefore no sign that it's stable. In the other limit, if its carbon can also become graphite with no barrier, which may be too easy, the precursor alone first goes on depositing at 425 °C in rev-vdW-DF2. Only bare C atoms and chains become graphite, so any other fragments can jam the face, and delay that by over 100 K.", "r²SCAN+rVV10": 498.0}, {"member": "Al(CH3CH(CH2)CH3)3", "note": "None up to 923 K in rev-vdW-DF2, r²SCAN+rVV10, optB88-vdW and RPBE. The precursor's carbon has no sink in the model's main runs, so any that stays shuts the face, and limits the growth by assumption. A lack of deposition by the precursor alone, or a window's upper end, is therefore no sign that it's stable. In the other limit, if its carbon can also become graphite with no barrier, which may be too easy, the precursor alone first goes on depositing at 425 °C in rev-vdW-DF2. Only bare C atoms and chains become graphite, so any other fragments can jam the face, and delay that by over 100 K."}, {"member": "Al(N(CH3)2)3 and then H2", "note": "None up to 923 K in RPBE. The cycles already deposit from 448 K in rev-vdW-DF2 (solid AlN), 523 K in r²SCAN+rVV10 (solid C) and 448 K in optB88-vdW (solid AlN), and only the favouring of that solid keeps this from counting. How much of it would form wasn't calculated. At 275 °C rev-vdW-DF2 favours solid C after Rh(C2H4)2Cp, by 0.49 eV an atom; and C after Al(N(CH3)2)3, by 1.18 eV an atom. The model keeps such atoms on top, for another dose to remove, so a real film may be less pure, or that solid. The precursor's carbon has no sink in the model's main runs, so any that stays shuts the face, and limits the growth by assumption. A lack of deposition by the precursor alone, or a window's upper end, is therefore no sign that it's stable. In the other limit, if its carbon can also become graphite with no barrier, which may be too easy, the precursor alone first goes on depositing at 425 °C in rev-vdW-DF2. Only bare C atoms and chains become graphite, so any other fragments can jam the face, and delay that by over 100 K. Growth counts as self-limited at 550 °C in optB88-vdW, but may not be saturated, since at up to 100 K less the deposit rises steeply with a longer dose.", "rev-vdW-DF2": 548.0, "r²SCAN+rVV10": 548.0, "optB88-vdW": 573.0}, {"member": "AlCl3 and then H2", "note": "None up to 923 K in optB88-vdW and RPBE. With shared crowding, none. At 325 °C rev-vdW-DF2 favours solid C after Rh(C2H4)2Cp, by 0.91 eV an atom; and C after AlCl3, by 1.18 eV an atom. The model keeps such atoms on top, for another dose to remove, so a real film may be less pure, or that solid. The precursor's carbon has no sink in the model's main runs, so any that stays shuts the face, and limits the growth by assumption. A lack of deposition by the precursor alone, or a window's upper end, is therefore no sign that it's stable. In the other limit, if its carbon can also become graphite with no barrier, which may be too easy, the precursor alone first goes on depositing at 425 °C in rev-vdW-DF2. Only bare C atoms and chains become graphite, so any other fragments can jam the face, and delay that by over 100 K.", "rev-vdW-DF2": 523.0, "r²SCAN+rVV10": 598.0}, {"member": "AlH(CH3)2", "note": "None up to 923 K in rev-vdW-DF2, r²SCAN+rVV10, optB88-vdW and RPBE. In optB88-vdW it may lie at a temperature above 673 K whose equations couldn't be integrated. The precursor's carbon has no sink in the model's main runs, so any that stays shuts the face, and limits the growth by assumption. A lack of deposition by the precursor alone, or a window's upper end, is therefore no sign that it's stable. In the other limit, if its carbon can also become graphite with no barrier, which may be too easy, the precursor alone first goes on depositing at 425 °C in rev-vdW-DF2. Only bare C atoms and chains become graphite, so any other fragments can jam the face, and delay that by over 100 K."}, {"member": "AlH3(N(CH3)3)", "note": "None up to 923 K in rev-vdW-DF2, r²SCAN+rVV10, optB88-vdW and RPBE. The precursor's carbon has no sink in the model's main runs, so any that stays shuts the face, and limits the growth by assumption. A lack of deposition by the precursor alone, or a window's upper end, is therefore no sign that it's stable. In the other limit, if its carbon can also become graphite with no barrier, which may be too easy, the precursor alone first goes on depositing at 425 °C in rev-vdW-DF2. Only bare C atoms and chains become graphite, so any other fragments can jam the face, and delay that by over 100 K."}, {"member": "AlI3 and then H2", "note": "None up to 923 K in RPBE. With shared crowding, 623 K. At 275 °C rev-vdW-DF2 favours solid C after Rh(C2H4)2Cp, by 0.61 eV an atom; and C after AlI3, by 0.75 eV an atom. The model keeps such atoms on top, for another dose to remove, so a real film may be less pure, or that solid. The precursor's carbon has no sink in the model's main runs, so any that stays shuts the face, and limits the growth by assumption. A lack of deposition by the precursor alone, or a window's upper end, is therefore no sign that it's stable. In the other limit, if its carbon can also become graphite with no barrier, which may be too easy, the precursor alone first goes on depositing at 425 °C in rev-vdW-DF2. Only bare C atoms and chains become graphite, so any other fragments can jam the face, and delay that by over 100 K.", "rev-vdW-DF2": 423.0, "r²SCAN+rVV10": 473.0, "optB88-vdW": 448.0}], "agreement": {"margin": 25.0, "all methods": {"on_each_member's_sign": {"agree": 4, "disagree": 0}, "on_each_pair's_order": {"agree": 5, "disagree": 0, "too_close_to_tell": 1}}, "rev-vdW-DF2 against r²SCAN+rVV10": {"on_each_member's_sign": {"agree": 4, "disagree": 0}, "on_each_pair's_order": {"agree": 5, "disagree": 0, "too_close_to_tell": 1}, "mean_difference": -43.8, "mean_absolute_difference_as_percent_of_the_mean_size": 8.6, "mean_absolute_difference_in_changes_between_members_as_percent_of_their_mean_size": 37.5}, "optB88-vdW against r²SCAN+rVV10": {"on_each_member's_sign": {"agree": 3, "disagree": 0}, "on_each_pair's_order": {"agree": 3, "disagree": 0}, "mean_difference": -16.7, "mean_absolute_difference_as_percent_of_the_mean_size": 6.9, "mean_absolute_difference_in_changes_between_members_as_percent_of_their_mean_size": 60.0}}}, {"quantity": "the width of the film's window of self-limited growth up to 400 °C, in K (25 for each temperature in it)", "methods_and_checks": ["Our own mean-field simulations of thermal ALD on one face of the film, every 25 °C from 50 to 650 °C, with rate constants from plane-wave DFT: rev-vdW-DF2's structures and vibrations, and each functional's single points. Doses are 10 Pa of the precursor for 2 s and 100 Pa of each co-reactant for 10 s. optB88-vdW is close kin to rev-vdW-DF2, and RPBE has no dispersion, which can give a molecule a false barrier to landing. The model has only the film's own surface and buries free carbon only where a quantity says so, so it can miss the decomposition that ends a real window. It assumes that by-products never return, so that an uphill cycle can run, that a dose of Si or B limits itself, and that just one layer of a compound film can react in a cycle, and mixes freely. It also assumes that H and a co-reactant's own species don't crowd the precursor's, though in DFT's layers they do. Many windows rest on that, so a note gives rev-vdW-DF2's value with shared crowding where it differs. Each cycle has its own list of steps, whose choice can change a carbon-bearing precursor's growth hundreds of times, and decide whether there is any. A full layer can jam, since a step's products need their whole size in it, which can give a false lack of growth. Growth can be very sensitive to those sizes: making one residue 7% smaller cut one cycle's a hundredfold, and giving fragments that differ only in H their own sizes, in place of one, moved some onsets by over 200 K, in several functionals alike. Growth counts as the film's where it's near its composition, the precursor doesn't go on depositing with its residues, and no one foreign solid stays favoured, with over one atom a nm² of its foreign elements on the face, through all the doses (in unlimited growth, the precursor's) of the last cycle, or of most of the last ones where they swing. One usually is after some dose, so a real film may be impure. Growth doesn't count as self-limited where a longer dose of the precursor, or of a co-reactant with Al or Zn, was found to raise the deposit steeply, to several layers. All four functionals put every checked deposition from a halide, a carbonyl or RuO4 too far uphill, by about half of its enthalpy's mean size, so a lack of growth, or etching, may be false even where they agree. This model missed our pass mark against published processes (70% of each outcome right, and temperatures within 50 K, better than guessing their median and 75% in order). So did an earlier version, whose cases guided its changes. It ran at its own doses, on flat faces, and is fitted to no case, but wasn't built blind to any. Growth counted, self-limited or not, at any temperature that the paper tried, unless one foreign solid stayed favoured. The figures are rev-vdW-DF2's. Its new cases are too few for a pass. Of 6 processes that grew the metal, it grew it in 3, but all of those are just old cases with one more dose. In 6 that grew an oxide or a nitride, it grew no metal, but nothing else either. For 7 precursors, its temperatures of decomposition were a mean 219 K from the published ones (42% of the absolute temperature; +162 K with its sign), or 120 K (23%; +40 K) if their carbon can become graphite, against 85 K for guessing their median. Many of the published ones are only upper bounds, and one is disputed. On the old cases, which are no test of the changes, it grew the metal in 19 of the 24 that did (RPBE in 4, and rev-vdW-DF2 in 2 if every adsorbate crowds every other), and wrongly in 3 of the 11 that didn't. It was off by 78 K (16%; +58 K) in 18 lowest reported temperatures of growth, against 47 K for guessing, and by 267 K (50%; +255 K) in 8 of decomposition, or 126 K (24%; +37 K) with graphite, against 86 K. Temperatures outside 50 to 650 °C count as those ends, and without graphite 9 of the 15 precursors didn't decompose below 650 °C. Most of the processes that grew the metal burn the ligands of Ru, Rh or Ir, and none confirms the model's growth from a chloride, or of a silicide or an aluminide. The model also missed our pass mark on published processes for Co, Cu, Ni, Pt, W and four nitrides, with no silicide or aluminide among them. They were listed beforehand, but the model was then changed after runs on closely related cycles, and a few weren't calculated. In rev-vdW-DF2 it grew the metal in 13 of 15 that did (7 if every adsorbate crowds every other, and 4 in RPBE), though two of those were only a Cu precursor's own decomposition. The count stayed at 13 until more of nitrogen's steps were added, which made it 14, but that came after these results had been seen, so the gain is no test. It grew the metal in just 2 of 12 more that had been set aside as poorer tests. It grew a conducting nitride in 2 of 10 that did, and only from 450 °C. Of 28 that gave an oxide, another nitride or nothing, it wrongly grew the conductor in 11 (4 with that crowding), and nothing in 14. With O₂ or O₃ as the only co-reactant, all 12 processes of Co, Cu, Ni and W really gave oxides, but it gave the metal in 7. It was off by a mean 122 K (23% of the absolute temperature; +89 K with its sign) in 11 lowest reported temperatures of growth, most of all on the nitrides, against 79 K for guessing their median. In 11 temperatures of decomposition, many only bounds and none on Cu or Ni, it was off by 264 K (51%; +264 K), or 135 K (26%; +84 K) with graphite, against 66 K. Those figures count as 650 °C the 2 that didn't grow below that, and the 7 that didn't decompose (1 with graphite)."], "members": [{"member": "Al(C2H5)3", "note": "The precursor's carbon has no sink in the model's main runs, so any that stays shuts the face, and limits the growth by assumption. A lack of deposition by the precursor alone, or a window's upper end, is therefore no sign that it's stable. In the other limit, if its carbon can also become graphite with no barrier, which may be too easy, the precursor alone first goes on depositing at 425 °C in rev-vdW-DF2. Only bare C atoms and chains become graphite, so any other fragments can jam the face, and delay that by over 100 K.", "rev-vdW-DF2": 0.0, "r²SCAN+rVV10": 0.0, "optB88-vdW": 0.0, "RPBE": 0.0}, {"member": "Al(CH3)2Cl and then H2", "note": "With shared crowding, 75 K. At 275 °C rev-vdW-DF2 favours solid C after Rh(C2H4)2Cp, by 0.47 eV an atom; and C after Al(CH3)2Cl, by 1.18 eV an atom. The model keeps such atoms on top, for another dose to remove, so a real film may be less pure, or that solid. The precursor's carbon has no sink in the model's main runs, so any that stays shuts the face, and limits the growth by assumption. A lack of deposition by the precursor alone, or a window's upper end, is therefore no sign that it's stable. In the other limit, if its carbon can also become graphite with no barrier, which may be too easy, the precursor alone first goes on depositing at 425 °C in rev-vdW-DF2. Only bare C atoms and chains become graphite, so any other fragments can jam the face, and delay that by over 100 K.", "RPBE": 0.0}, {"member": "Al(CH3)3", "note": "The precursor's carbon has no sink in the model's main runs, so any that stays shuts the face, and limits the growth by assumption. A lack of deposition by the precursor alone, or a window's upper end, is therefore no sign that it's stable. In the other limit, if its carbon can also become graphite with no barrier, which may be too easy, the precursor alone first goes on depositing at 425 °C in rev-vdW-DF2. Only bare C atoms and chains become graphite, so any other fragments can jam the face, and delay that by over 100 K.", "rev-vdW-DF2": 0.0, "r²SCAN+rVV10": 0.0, "optB88-vdW": 0.0, "RPBE": 0.0}, {"member": "Al(CH3)3 and then H2", "note": "The precursor's carbon has no sink in the model's main runs, so any that stays shuts the face, and limits the growth by assumption. A lack of deposition by the precursor alone, or a window's upper end, is therefore no sign that it's stable. In the other limit, if its carbon can also become graphite with no barrier, which may be too easy, the precursor alone first goes on depositing at 425 °C in rev-vdW-DF2. Only bare C atoms and chains become graphite, so any other fragments can jam the face, and delay that by over 100 K.", "rev-vdW-DF2": 0.0, "r²SCAN+rVV10": 75.0, "optB88-vdW": 0.0, "RPBE": 0.0}, {"member": "Al(CH3CH(CH2)CH3)3", "note": "The precursor's carbon has no sink in the model's main runs, so any that stays shuts the face, and limits the growth by assumption. A lack of deposition by the precursor alone, or a window's upper end, is therefore no sign that it's stable. In the other limit, if its carbon can also become graphite with no barrier, which may be too easy, the precursor alone first goes on depositing at 425 °C in rev-vdW-DF2. Only bare C atoms and chains become graphite, so any other fragments can jam the face, and delay that by over 100 K.", "rev-vdW-DF2": 0.0, "r²SCAN+rVV10": 0.0, "optB88-vdW": 0.0, "RPBE": 0.0}, {"member": "Al(N(CH3)2)3 and then H2", "note": "With shared crowding, 125 K. At 275 °C rev-vdW-DF2 favours solid C after Rh(C2H4)2Cp, by 0.49 eV an atom; and C after Al(N(CH3)2)3, by 1.18 eV an atom. The model keeps such atoms on top, for another dose to remove, so a real film may be less pure, or that solid. The precursor's carbon has no sink in the model's main runs, so any that stays shuts the face, and limits the growth by assumption. A lack of deposition by the precursor alone, or a window's upper end, is therefore no sign that it's stable. In the other limit, if its carbon can also become graphite with no barrier, which may be too easy, the precursor alone first goes on depositing at 425 °C in rev-vdW-DF2. Only bare C atoms and chains become graphite, so any other fragments can jam the face, and delay that by over 100 K. Growth counts as self-limited at 550 °C in optB88-vdW, but may not be saturated, since at up to 100 K less the deposit rises steeply with a longer dose.", "rev-vdW-DF2": 25.0, "r²SCAN+rVV10": 75.0, "optB88-vdW": 25.0, "RPBE": 0.0}, {"member": "AlCl3 and then H2", "note": "With shared crowding, 0 K. At 325 °C rev-vdW-DF2 favours solid C after Rh(C2H4)2Cp, by 0.91 eV an atom; and C after AlCl3, by 1.18 eV an atom. The model keeps such atoms on top, for another dose to remove, so a real film may be less pure, or that solid. The precursor's carbon has no sink in the model's main runs, so any that stays shuts the face, and limits the growth by assumption. A lack of deposition by the precursor alone, or a window's upper end, is therefore no sign that it's stable. In the other limit, if its carbon can also become graphite with no barrier, which may be too easy, the precursor alone first goes on depositing at 425 °C in rev-vdW-DF2. Only bare C atoms and chains become graphite, so any other fragments can jam the face, and delay that by over 100 K.", "rev-vdW-DF2": 175.0, "r²SCAN+rVV10": 100.0, "optB88-vdW": 0.0, "RPBE": 0.0}, {"member": "AlH(CH3)2", "note": "The precursor's carbon has no sink in the model's main runs, so any that stays shuts the face, and limits the growth by assumption. A lack of deposition by the precursor alone, or a window's upper end, is therefore no sign that it's stable. In the other limit, if its carbon can also become graphite with no barrier, which may be too easy, the precursor alone first goes on depositing at 425 °C in rev-vdW-DF2. Only bare C atoms and chains become graphite, so any other fragments can jam the face, and delay that by over 100 K.", "rev-vdW-DF2": 0.0, "r²SCAN+rVV10": 0.0, "optB88-vdW": 0.0, "RPBE": 0.0}, {"member": "AlH3(N(CH3)3)", "note": "The precursor's carbon has no sink in the model's main runs, so any that stays shuts the face, and limits the growth by assumption. A lack of deposition by the precursor alone, or a window's upper end, is therefore no sign that it's stable. In the other limit, if its carbon can also become graphite with no barrier, which may be too easy, the precursor alone first goes on depositing at 425 °C in rev-vdW-DF2. Only bare C atoms and chains become graphite, so any other fragments can jam the face, and delay that by over 100 K.", "rev-vdW-DF2": 0.0, "r²SCAN+rVV10": 0.0, "optB88-vdW": 0.0, "RPBE": 0.0}, {"member": "AlI3 and then H2", "note": "With shared crowding, 75 K. At 275 °C rev-vdW-DF2 favours solid C after Rh(C2H4)2Cp, by 0.61 eV an atom; and C after AlI3, by 0.75 eV an atom. The model keeps such atoms on top, for another dose to remove, so a real film may be less pure, or that solid. The precursor's carbon has no sink in the model's main runs, so any that stays shuts the face, and limits the growth by assumption. A lack of deposition by the precursor alone, or a window's upper end, is therefore no sign that it's stable. In the other limit, if its carbon can also become graphite with no barrier, which may be too easy, the precursor alone first goes on depositing at 425 °C in rev-vdW-DF2. Only bare C atoms and chains become graphite, so any other fragments can jam the face, and delay that by over 100 K.", "rev-vdW-DF2": 275.0, "r²SCAN+rVV10": 225.0, "RPBE": 0.0}]}]}